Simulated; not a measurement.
{"solid": "Ti7Br16", "about": "A crystal that was tested as a rival to conductors in their atomic layer deposition. It may be unstable, or no solid at these temperatures. It was relaxed from a database's structure, with no shaking. No other forms were searched, so this needn't be the lowest or the usual one.", "method": "Plane-wave PAW DFT, with no Hubbard U or spin–orbit coupling. rev-vdW-DF2 made the structures, and the other functionals are single points on those. Each energy had a search for lower electronic states, and is extrapolated to no smearing. optB88-vdW is close kin to rev-vdW-DF2, so their agreement shows little, and RPBE has no dispersion, which leaves layered and molecular crystals strained or unbound. Every functional's thermal terms come from rev-vdW-DF2's harmonic phonons (by phonopy), at a fixed volume, with no electronic, magnetic or configurational entropy. Melting, sublimation and other changes of phase are ignored.", "lab_check": "This sort of solid hasn't been checked against measurements here.", "formation_in_eV_an_atom": {"from": "solid Ti and Br₂ as an ideal gas at 1 bar", "static_energy": {"rev-vdW-DF2": -1.42, "r²SCAN+rVV10": -1.617, "optB88-vdW": -1.496, "RPBE": -1.107}, "agreement_on_that": "The methods agree on the sign, and range over 0.51 eV an atom, or 36% of their mean.", "enthalpy_at_298_K": {"rev-vdW-DF2": -1.406, "r²SCAN+rVV10": -1.603, "optB88-vdW": -1.482, "RPBE": -1.093}, "free_energy_at_200_°C": {"rev-vdW-DF2": -1.127, "r²SCAN+rVV10": -1.323, "optB88-vdW": -1.203, "RPBE": -0.814}, "free_energy_at_300_°C": {"rev-vdW-DF2": -1.069, "r²SCAN+rVV10": -1.266, "optB88-vdW": -1.146, "RPBE": -0.757}, "free_energy_at_400_°C": {"rev-vdW-DF2": -1.013, "r²SCAN+rVV10": -1.21, "optB88-vdW": -1.089, "RPBE": -0.7}}, "in_rev-vdW-DF2": {"space_group": "Pnnm (58)", "volume_in_Å³_an_atom": 24.75, "shortest_distances_in_Å": {"Br–Ti": 2.493, "Ti–Ti": 2.864}, "structure": {"cell": {"a_Å": 10.494, "b_Å": 15.113, "c_Å": 7.18, "alpha": 90.0, "beta": 90.0, "gamma": 90.0}, "fractional_positions": "Ti 0.0000 0.0000 0.0000; Ti 0.5000 0.5000 0.5000; Ti 0.5388 0.7650 0.5000; Ti 0.4612 0.2350 0.5000; Ti 0.0388 0.7350 0.0000; Ti 0.9612 0.2650 0.0000; Ti 0.7449 0.8637 0.6994; Ti 0.2551 0.1363 0.6994; Ti 0.2449 0.6363 0.8006; Ti 0.7551 0.3637 0.8006; Ti 0.2551 0.1363 0.3006; Ti 0.7449 0.8637 0.3006; Ti 0.7551 0.3637 0.1994; Ti 0.2449 0.6363 0.1994; Br 0.7540 0.9837 0.0000; Br 0.2460 0.0163 0.0000; Br 0.2540 0.5163 0.5000; Br 0.7460 0.4837 0.5000; Br 0.7580 0.9985 0.5000; Br 0.2420 0.0015 0.5000; Br 0.2580 0.5015 0.0000; Br 0.7420 0.4985 0.0000; Br 0.7708 0.7511 0.0000; Br 0.2292 0.2489 0.0000; Br 0.2708 0.7489 0.5000; Br 0.7292 0.2511 0.5000; Br 0.7716 0.7266 0.5000; Br 0.2284 0.2734 0.5000; Br 0.2716 0.7734 0.0000; Br 0.7284 0.2266 0.0000; Br 0.0058 0.8693 0.7484; Br 0.9942 0.1307 0.7484; Br 0.5058 0.6307 0.7516; Br 0.4942 0.3693 0.7516; Br 0.9942 0.1307 0.2516; Br 0.0058 0.8693 0.2516; Br 0.4942 0.3693 0.2484; Br 0.5058 0.6307 0.2484; Br 0.5101 0.8774 0.7512; Br 0.4899 0.1226 0.7512; Br 0.0101 0.6226 0.7488; Br 0.9899 0.3774 0.7488; Br 0.4899 0.1226 0.2488; Br 0.5101 0.8774 0.2488; Br 0.9899 0.3774 0.2512; Br 0.0101 0.6226 0.2512"}, "phonons": {"atoms_in_the_supercell": 92, "highest_in_cm⁻¹_with_no_LO–TO_splitting": 316, "zero_point_energy_in_eV_an_atom": 0.028, "entropy_at_298_K_in_J/K_a_mole_of_formula_units": 860.4}}, "Kohn–Sham_gap_in_eV_on_the_k-mesh,_which_can_miss_the_band_edges_or_a_crossing": {"rev-vdW-DF2": 0.0, "r²SCAN+rVV10": 0.31, "optB88-vdW": 0.0, "RPBE": 0.0}, "moments_in_μB": {"rev-vdW-DF2": {"largest_on_an_atom": 1.39, "net_a_formula_unit": 0.0}, "r²SCAN+rVV10": {"largest_on_an_atom": 1.61, "net_a_formula_unit": 0.0}, "optB88-vdW": {"largest_on_an_atom": 1.42, "net_a_formula_unit": 0.0}, "RPBE": {"largest_on_an_atom": 1.46, "net_a_formula_unit": 0.0}}, "doubts": ["Only collinear magnetic orders that fit this cell were searched. Without a U these functionals describe such a salt's open d shells poorly.", "Some of these results are doubtful; see the notes after them."], "notes_on_the_results": {"doubts": ["1.6% of its modes are imaginary, down to 352i cm⁻¹, so either this structure would distort or the supercell or its k-mesh is too small. They count as 50 cm⁻¹, which makes its entropy doubtful."]}, "run_times": ["rev-vdW-DF2 relaxation of a crystal, 2 runs (46 atoms): 28 to 42 s each on 16 vCPUs (AMD EPYC).", "rev-vdW-DF2 single point, with a search for lower electronic states, 2 runs (46 atoms): 296 to 367 s each on 16 vCPUs (AMD EPYC).", "r²SCAN+rVV10 single point, with a search for lower electronic states (46 atoms): 569 s on 16 vCPUs (AMD EPYC).", "optB88-vdW single point, with a search for lower electronic states (46 atoms): 437 s on 16 vCPUs (AMD EPYC).", "RPBE single point, with a search for lower electronic states (46 atoms): 273 s on 16 vCPUs (AMD EPYC).", "rev-vdW-DF2 forces for phonopy's finite displacements, in the DFT code (92 atoms): 1,161 s on 16 vCPUs (AMD EPYC)."]}